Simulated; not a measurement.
{"formula": "BaAu2Te2", "space_group": "I4_1/amd", "property": "band gap", "method": {"name": "HSE06, without phonons or spin–orbit coupling, but for the values that name the coupling", "program": "dft", "known_error": "In our tests on 150 semiconductors to which it gave 1 to 4 eV, HSE06 missed the measured gap by 0.3 eV on average, and was up to about 1 eV too narrow in ionic ones."}, "notes": ["The change that spin–orbit coupling makes to the gap is from HSE06 made self-consistent with it.", "In our tests on 16 gaps under 4 eV, HSE06 with the coupling was 0.2 eV narrower than measured on average, and it can be 1 eV narrower in an ionic crystal.", "Coordinates of k are in the reciprocal axes of the conventional cell."], "caution": "The crystal's structure or ground state is in some doubt; see the notes after the results.", "values": {"band_gap_eV": 1.77, "gap_type": "direct", "valence_top_at": "zone-boundary point k = (0, 0, 1)", "conduction_bottom_at": "zone-boundary point k = (0, 0, 1)", "least_direct_gap_eV": 1.77, "band_gap_with_spin_orbit_eV": 1.69, "least_direct_gap_with_spin_orbit_eV": 1.69}, "structure": {"origin_choice": 2, "cell": {"a": 6.929, "c": 14.36}, "sites": [["Ba", "4a", 0, 0.75, 0.125], ["Au", "8d", 0, 0, 0.5], ["Te", "8e", 0, 0.25, 0.1164]], "relaxed_in": "r²SCAN+rVV10", "starting_structure": "a guess, made by putting other elements into another crystal's structure, and relaxing or resizing it with learned potentials"}, "ground_state": {"method": "r²SCAN+rVV10", "program": "dft", "energy_above_hull_meV_per_atom": 101, "band_gap_eV": 1.25, "band_gap_with_spin_orbit_eV": 1.18, "magnetic_order": "none"}, "notes_on_the_results": {"notes": ["The remaining notes are on the crystal's structure and ground state.", "Another structure of this formula, one built by analogy with a form of BaAg₂Te₂, in space group Pnma, lies 49 meV per atom below the crystal."]}, "run_times": {"this_property": ["HSE06 single point with band energies (10 atoms, 75 k-points, bands at 1 k-point): 45 s on 16 vCPUs (AMD EPYC).", "HSE06 single point (10 atoms, 16 k-points): 12 s on 16 vCPUs (AMD EPYC).", "HSE06+SOC single point (10 atoms, 16 k-points): 79 s on 16 vCPUs (AMD EPYC).", "Together these used 36 vCPU-minutes."]}}